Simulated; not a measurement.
{"property": "how strain changes a point defect's energies", "host": "zinc-blende GaAs", "formula": "GaAs", "defect": "Mg on a site of Ga paired with O on a site of As", "symbol": "Mg_Ga–O_As", "method": "Plane-wave PAW DFT, in a supercell of 256 sites with one k-point away from Γ, Gaussian smearing of 0.01 eV and no symmetry, at 0 K and without vibrations, dispersion or spin–orbit coupling. Each charge starts from its own lowest site, structure and spin, which a search of many sites, rebonded shapes and random moves had found in r²SCAN and HSE06, without strain and with an older build. HSE06 relaxed the atoms to 0.005 eV/Å without strain, and to 0.01 at each strain of the series. DD-r²SCAN and r²SCAN each moved the atoms again, without strain. Each method has its own lattice and elastic constants, and its cutoff's middle is 510 eV in HSE06, 570 eV in DD-r²SCAN and 570 eV in r²SCAN. DD-r²SCAN is a dielectric-dependent global hybrid on r²SCAN, whose 8.6% of exact exchange is the inverse of r²SCAN's optical permittivity. G₀W₀ gives only the slope of the host's gap, on r²SCAN's orbitals and lattice and among 6×6×6 k-points, and warned that its gap or screening isn't converged. Each relaxed cell was searched for lower electronic states, with an open shell's net spin held. A strained one starts from the unstrained structure and magnetic order, so another form may come lower under strain. Dipoles come from the stress less the perfect supercell's, averaged over the defect's own symmetry. Charged formation energies have Kumagai and Oba's correction, with r²SCAN's static permittivity and its slope in the strain. Their dipoles take the band edge's own slope, in place of the program's estimated offset.", "known_error": "Against measurements, and as a share of their mean size, HSE06 missed the volumes of 12 dopants in Si, Ge, GaAs and diamond by 20% on average, the pressure shifts of 16 levels in Si, Ge, GaAs and InP by 19%, and the traceless dipoles of 6 defects in Si and diamond by 26%, with every clear sign right. Most of those levels' shifts are largely the band's own. No other host was checked, and so no oxide or nitride.", "definitions": "Strain and stress are positive in tension. The conventional cell's a lies along x and its b in the plane of x and y, and tensors are listed as xx, yy, zz, yz, xz and xy. The elastic dipole is minus the formation energy's slope in the strain, with the atoms' chemical potentials fixed. The relaxation volume is that energy's slope in the pressure, where 1 Å³ is 6.24 meV/GPa. It's the crystal's change of volume at a fixed number of sites. An atom's listed neighbours are only its nearest, and may leave out bonds that are over about a tenth longer. A charged defect's values depend on where its electrons go, and have the Fermi level tied to the valence band's top unless they name the conduction band. Where a strain splits either edge, dipoles and slopes take its mean, while the series takes the highest valence state and the lowest conduction one. Under biaxial strain the crystal is a film on the named plane with a free face, and under uniaxial stress a bar along the named direction with free sides, both by linear elasticity. Slopes are for the printed orientation under each equivalent plane or direction. The series takes at each sign the one that lowers the energy most, as if the defect could turn. Each charge is oriented and turned by itself, so the difference of two charges' printed slopes needn't be a level's.", "notes": [], "host_crystal": {"space_group": "F-43m", "a_b_c_Å": {"HSE06": [5.683, 5.683, 5.683], "DD-r²SCAN": [5.658, 5.658, 5.658], "r²SCAN": [5.668, 5.668, 5.668]}, "volume_per_atom_Å3": {"HSE06": 22.95, "DD-r²SCAN": 22.64, "r²SCAN": 22.76}, "bulk_modulus_GPa": {"HSE06": 72, "DD-r²SCAN": 75, "r²SCAN": 72}, "elastic_constants_in_HSE06_GPa": {"C11": 117, "C12": 50, "C44": 60}, "band_gap_eV": {"HSE06": 1.29, "DD-r²SCAN": 1.4, "r²SCAN": 0.96}, "gap_under_pressure_meV_per_GPa": {"HSE06": 118.0, "DD-r²SCAN": 113.3, "r²SCAN": 110.7, "G₀W₀": 123.9}, "dipole_to_add_per_unit_charge_for_the_conduction_band_in_HSE06_eV": [8.5, 8.5, 8.5, 0.0, 0.0, 0.0]}, "states": [{"charge": 0, "net_spin_μB": 0, "structure_in_HSE06": {"point_group_within_0.04_Å": "m", "in_words": "One Mg has 1 O at 2.02 Å and 3 As at 2.60 to 2.65 Å, and lies 0.58 Å from a site of Ga, which in the perfect crystal has 4 neighbours at a mean 2.46 Å. One O has 2 Ga at 1.95 Å and 1 Mg at 2.02 Å, and lies 0.51 Å from a site of As, which in the perfect crystal has 4 neighbours at a mean 2.46 Å. The host's other largest moves are Ga by 0.48 Å, Ga by 0.31 Å and Ga by 0.31 Å.", "nearest_atoms_Å": ["O 0.73 0.49 -0.49", "Mg -0.73 -0.49 0.49", "Ga 1.66 1.81 0.60", "Ga 1.66 -0.60 -1.81", "As 0.29 -2.18 2.18", "As -2.50 -2.12 -0.64", "As -2.50 0.64 2.12", "Ga -1.43 2.34 -2.34"]}, "Bader_charges_and_volumes_in_HSE06": "Mg +1.63 e and 7.0 Å³; O -1.43 e and 19.3 Å³; the perfect host's As -0.81 e and 29.4 Å³; the perfect host's Ga +0.81 e and 16.5 Å³", "elastic_dipole_eV": {"HSE06": [-3.1, -5.4, -5.4, -3.6, 2.9, -2.9], "DD-r²SCAN": [-3.3, -5.6, -5.6, -3.4, 2.8, -2.8], "r²SCAN": [-3.3, -5.5, -5.5, -3.2, 2.7, -2.7]}, "relaxation_volume_Å3": {"HSE06": -10.3, "DD-r²SCAN": -10.3, "r²SCAN": -10.5}, "slopes_of_the_formation_energy": {"meV_per_%_of_biaxial_strain": {"(0 0 1), (0 1 0)": {"HSE06": 39, "DD-r²SCAN": 41, "r²SCAN": 41}, "(1 0 0)": {"HSE06": 82, "DD-r²SCAN": 84, "r²SCAN": 82}}, "meV_per_%_of_strain_under_uniaxial_stress": {"[1 1 0], [1 0 -1]": {"HSE06": 49, "DD-r²SCAN": 48, "r²SCAN": 47}, "[1 -1 0], [1 0 1]": {"HSE06": -11, "DD-r²SCAN": -8, "r²SCAN": -7}, "[0 1 1]": {"HSE06": 76, "DD-r²SCAN": 76, "r²SCAN": 73}, "[0 1 -1]": {"HSE06": 4, "DD-r²SCAN": 7, "r²SCAN": 7}}}}, {"charge": -1, "net_spin_μB": 1, "structure_in_HSE06": {"point_group_within_0.04_Å": "m", "in_words": "One Mg has 1 O at 2.00 Å and 3 As at 2.64 to 2.66 Å, and lies 0.64 Å from a site of Ga, which in the perfect crystal has 4 neighbours at a mean 2.46 Å. One O has 2 Ga at 1.93 Å and 1 Mg at 2.00 Å, and lies 0.68 Å from a site of As, which in the perfect crystal has 4 neighbours at a mean 2.46 Å. The largest moments, in μB, are 0.37 on Ga.", "nearest_atoms_Å": ["O -0.42 -0.80 -0.42", "Mg 0.42 0.80 0.42", "Ga 0.62 -1.64 -1.82", "Ga -1.82 -1.64 0.62", "As 2.15 -0.20 2.15", "As 2.10 2.57 -0.65", "As -0.65 2.57 2.10", "Ga -2.02 1.27 -2.02"]}, "Bader_charges_and_volumes_in_HSE06": "Mg +1.63 e and 7.0 Å³; O -1.44 e and 17.6 Å³", "elastic_dipole_eV": {"HSE06": [-7.0, -3.2, -7.0, -3.6, 2.8, -3.6], "DD-r²SCAN": [-7.2, -3.1, -7.2, -3.7, 2.8, -3.7], "r²SCAN": [-7.0, -3.2, -7.0, -3.5, 2.7, -3.5]}, "relaxation_volume_Å3": {"HSE06": -12.8, "DD-r²SCAN": -12.5, "r²SCAN": -12.7}, "relaxation_volume_with_the_Fermi_level_at_the_conduction_band_Å3": {"HSE06": -31.7, "DD-r²SCAN": -30.6, "r²SCAN": -30.4}, "slopes_of_the_formation_energy": {"meV_per_%_of_biaxial_strain": {"(0 0 1), (1 0 0)": {"HSE06": 42, "DD-r²SCAN": 42, "r²SCAN": 42}, "(0 1 0)": {"HSE06": 114, "DD-r²SCAN": 117, "r²SCAN": 113}}, "meV_per_%_of_strain_under_uniaxial_stress": {"[1 1 0], [0 1 1]": {"HSE06": 57, "DD-r²SCAN": 58, "r²SCAN": 57}, "[1 -1 0], [0 1 -1]": {"HSE06": -16, "DD-r²SCAN": -17, "r²SCAN": -15}, "[1 0 -1]": {"HSE06": 84, "DD-r²SCAN": 86, "r²SCAN": 83}, "[1 0 1]": {"HSE06": 27, "DD-r²SCAN": 29, "r²SCAN": 28}}}}, {"charge": -2, "net_spin_μB": 0, "structure_in_HSE06": {"point_group_within_0.04_Å": "m", "in_words": "One Mg has 1 O at 2.01 Å, 3 As at 2.71 to 2.75 Å and 1 Ga at 2.88 Å, and lies 0.84 Å from a site of Ga, which in the perfect crystal has 4 neighbours at a mean 2.46 Å. One O has 2 Ga at 1.90 Å and 1 Mg at 2.01 Å, and lies 0.97 Å from a site of As, which in the perfect crystal has 4 neighbours at a mean 2.46 Å. The host's other largest moves are Ga by 0.45 Å, Ga by 0.30 Å and Ga by 0.30 Å.", "nearest_atoms_Å": ["O -0.29 -0.92 -0.29", "Mg 0.29 0.92 0.29", "Ga 0.67 -1.58 -1.78", "Ga -1.78 -1.58 0.67", "As 2.10 2.71 -0.61", "As -0.61 2.71 2.10", "As 2.12 -0.03 2.12", "Ga -1.72 1.34 -1.72"]}, "Bader_charges_and_volumes_in_HSE06": "Mg +1.62 e and 6.9 Å³; O -1.44 e and 16.3 Å³", "elastic_dipole_eV": {"HSE06": [-8.7, -1.8, -8.7, -4.6, 1.8, -4.6], "DD-r²SCAN": [-8.9, -1.8, -8.9, -4.8, 1.8, -4.8], "r²SCAN": [-8.7, -1.9, -8.7, -4.6, 1.6, -4.6]}, "relaxation_volume_Å3": {"HSE06": -14.2, "DD-r²SCAN": -14.0, "r²SCAN": -14.2}, "relaxation_volume_with_the_Fermi_level_at_the_conduction_band_Å3": {"HSE06": -52.0, "DD-r²SCAN": -50.3, "r²SCAN": -49.7}, "slopes_of_the_formation_energy": {"meV_per_%_of_biaxial_strain": {"(0 0 1), (1 0 0)": {"HSE06": 31, "DD-r²SCAN": 31, "r²SCAN": 31}, "(0 1 0)": {"HSE06": 159, "DD-r²SCAN": 163, "r²SCAN": 158}}, "meV_per_%_of_strain_under_uniaxial_stress": {"[1 1 0], [0 1 1]": {"HSE06": 62, "DD-r²SCAN": 64, "r²SCAN": 63}, "[1 -1 0], [0 1 -1]": {"HSE06": -32, "DD-r²SCAN": -33, "r²SCAN": -32}, "[1 0 -1]": {"HSE06": 96, "DD-r²SCAN": 98, "r²SCAN": 95}, "[1 0 1]": {"HSE06": 60, "DD-r²SCAN": 62, "r²SCAN": 61}}}}], "levels": [{"transition": "(0/-1)", "above_the_valence_band_eV": {"HSE06": 1.23, "DD-r²SCAN": 1.15, "r²SCAN": 0.93}, "growth_of_its_distance_from_the_valence_band_meV_per_GPa": {"HSE06": -15, "DD-r²SCAN": -14, "r²SCAN": -13}, "growth_of_its_distance_from_the_conduction_band_meV_per_GPa": {"HSE06": 133, "DD-r²SCAN": 127, "r²SCAN": 124}}, {"transition": "(-1/-2)", "notes": ["In r²SCAN it lies outside the gap."], "above_the_valence_band_eV": {"HSE06": 1.25, "DD-r²SCAN": 1.26, "r²SCAN": 1.02}, "growth_of_its_distance_from_the_valence_band_meV_per_GPa": {"HSE06": -9, "DD-r²SCAN": -10, "r²SCAN": -10}, "growth_of_its_distance_from_the_conduction_band_meV_per_GPa": {"HSE06": 127, "DD-r²SCAN": 123, "r²SCAN": 121}}], "agreement_of_the_methods": "Each of the defect's volumes and slopes has 3 methods. Of the 26 that aren't close to zero, they agree on every sign, and their range is a median 4% of the largest size. They agree on the order of the charges' volumes.", "series_in_HSE06": {"hydrostatic_pressure": {"volume_change_%": [-1.5, 0.0, 1.5], "pressure_GPa": [1.12, 0.0, -1.04], "band_gap_eV": [1.413, 1.285, 1.158], "charge_0": {"change_in_formation_energy_meV": [-75, 0, 65], "mean_distance_from_Mg_to_its_1_nearest_O_Å": [2.01, 2.018, 2.027], "mean_distance_from_O_to_its_2_nearest_Ga_Å": [1.947, 1.951, 1.956]}, "charge_-1": {"change_in_formation_energy_meV": [-92, 0, 81], "mean_distance_from_Mg_to_its_1_nearest_O_Å": [1.996, 2.005, 2.014], "mean_distance_from_O_to_its_2_nearest_Ga_Å": [1.924, 1.929, 1.935]}, "charge_-2": {"change_in_formation_energy_meV": [-103, 0, 89], "mean_distance_from_Mg_to_its_1_nearest_O_Å": [1.997, 2.006, 2.014], "mean_distance_from_O_to_its_2_nearest_Ga_Å": [1.891, 1.898, 1.905]}, "(0/-1)_above_the_valence_band_eV": [1.215, 1.232, 1.248], "notes": ["At +1.5%, (0/-1) lies in the conduction band, so the charge -1 isn't stable in the gap there, though the supercell holds it.", "At +1.5%, (-1/-2) lies in the conduction band, so the charge -2 isn't stable in the gap there, though the supercell holds it."], "(-1/-2)_above_the_valence_band_eV": [1.242, 1.252, 1.261]}, "biaxial_strain_on_(0 0 1)_unless_another_is_named": {"strain_%": [-2.0, -1.0, 0.0, 1.0, 2.0], "stress_GPa": [-2.67, -1.29, 0.0, 1.2, 2.32], "volume_change_per_unit_strain": 1.15, "band_gap_eV": [1.393, 1.343, 1.285, 1.115, 0.947], "rise_of_the_valence_top_beyond_its_mean_slope_meV": [83, 39, 0, 72, 139], "what_spin–orbit_coupling_would_add_to_that_rise_meV": [1, 0, 0, -30, -49], "charge_0": {"plane": ["(1 0 0)", "(1 0 0)", null, "(0 0 1)", "(0 0 1)"], "change_in_formation_energy_meV": [-199, -91, 0, 31, 47], "mean_distance_from_Mg_to_its_1_nearest_O_Å": [2.01, 2.015, 2.018, 2.026, 2.035], "mean_distance_from_O_to_its_2_nearest_Ga_Å": [1.938, 1.946, 1.951, 1.953, 1.955]}, "charge_-1": {"plane": ["(0 1 0)", "(0 1 0)", null, "(0 0 1)", "(0 0 1)"], "change_in_formation_energy_meV": [-364, -166, 0, -37, -86], "mean_distance_from_Mg_to_its_1_nearest_O_Å": [2.001, 2.003, 2.005, 2.014, 2.023], "mean_distance_from_O_to_its_2_nearest_Ga_Å": [1.911, 1.92, 1.929, 1.932, 1.934]}, "charge_-2": {"plane": ["(0 1 0)", "(0 1 0)", null, "(0 0 1)", "(0 0 1)"], "change_in_formation_energy_meV": [-533, -249, 0, -120, -247], "mean_distance_from_Mg_to_its_1_nearest_O_Å": [2.007, 2.006, 2.006, 2.016, 2.026], "mean_distance_from_O_to_its_2_nearest_Ga_Å": [1.88, 1.889, 1.898, 1.901, 1.904]}, "(0/-1)_above_the_valence_band_eV": [1.068, 1.157, 1.232, 1.164, 1.099], "notes": ["At +1% and +2%, (0/-1) lies in the conduction band, so the charge -1 isn't stable in the gap there, though the supercell holds it.", "At +2%, the two levels of the charge -1 are in reverse order, so it isn't stable at any Fermi level there.", "At +1% and +2%, (-1/-2) lies in the conduction band, so the charge -2 isn't stable in the gap there, though the supercell holds it."], "(-1/-2)_above_the_valence_band_eV": [1.084, 1.169, 1.252, 1.169, 1.091]}, "uniaxial_stress_along_[1 1 0]_unless_another_is_named": {"strain_%": [-1.0, 0.0, 1.0], "stress_GPa": [-1.25, 0.0, 1.19], "volume_change_per_unit_strain": 0.56, "band_gap_eV": [1.271, 1.285, 1.201], "rise_of_the_valence_top_beyond_its_mean_slope_meV": [60, 0, 34], "what_spin–orbit_coupling_would_add_to_that_rise_meV": [-25, 0, -7], "charge_0": {"direction": ["[0 1 1]", null, "[1 -1 0]"], "change_in_formation_energy_meV": [-79, 0, -17], "mean_distance_from_Mg_to_its_1_nearest_O_Å": [2.015, 2.018, 2.019], "mean_distance_from_O_to_its_2_nearest_Ga_Å": [1.944, 1.951, 1.95]}, "charge_-1": {"direction": ["[1 0 -1]", null, "[1 -1 0]"], "change_in_formation_energy_meV": [-148, 0, -56], "mean_distance_from_Mg_to_its_1_nearest_O_Å": [2.003, 2.005, 2.007], "mean_distance_from_O_to_its_2_nearest_Ga_Å": [1.923, 1.929, 1.929]}, "charge_-2": {"direction": ["[1 0 -1]", null, "[1 -1 0]"], "change_in_formation_energy_meV": [-221, 0, -106], "mean_distance_from_Mg_to_its_1_nearest_O_Å": [2.003, 2.006, 2.008], "mean_distance_from_O_to_its_2_nearest_Ga_Å": [1.892, 1.898, 1.9]}, "(0/-1)_above_the_valence_band_eV": [1.163, 1.232, 1.193], "(-1/-2)_above_the_valence_band_eV": [1.179, 1.252, 1.203], "notes": ["At +1%, (-1/-2) lies in the conduction band, so the charge -2 isn't stable in the gap there, though the supercell holds it."]}}, "run_times": ["HSE06 relaxation and search for lower states of the perfect supercell, in the DFT code (256 atoms): 126 s on one H200.", "HSE06 relaxation and search for lower states, in the DFT code, 3 runs (256 atoms): 126 to 143 s each on one H100.", "HSE06 relaxations and searches for lower states under strain of the perfect supercell, in the DFT code, 2 runs (256 atoms): 252 to 480 s each on one H100.", "HSE06 relaxations and searches for lower states under strain of the perfect supercell, in the DFT code, 5 runs (256 atoms): 241 to 463 s each on one H200.", "HSE06 relaxations and searches for lower states under strain, in the DFT code, 3 runs (256 atoms): 1,017 to 1,063 s each on one H100.", "DD-r²SCAN relaxation and search for lower states of the perfect supercell, in the DFT code (256 atoms): 180 s on one H100.", "DD-r²SCAN relaxation and search for lower states, in the DFT code, 3 runs (256 atoms): 161 to 169 s each on one H100.", "r²SCAN relaxation and search for lower states of the perfect supercell, in the DFT code (256 atoms): 332 s on 32 vCPUs (AMD EPYC).", "r²SCAN relaxation and search for lower states, in the DFT code, 3 runs (256 atoms): 659 to 1,025 s each on 32 vCPUs (AMD EPYC 9755)."]}